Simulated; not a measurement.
{"title": "Ordered monolayers of R–SH (R = 1H,1H,2H,2H-perfluorohexyl) on bare Co(0001)", "method": "Plane-wave PAW DFT in VASP 6.6.1, at 0 K with no vibrations. rev-vdW-DF2 relaxed the structures, and r²SCAN+rVV10, optB88-vdW and BEEF-vdW are single points on those. The three vdW-DFs use VASP's recommended PAW datasets at 500 eV, and r²SCAN+rVV10 harder ones at 600 eV. The single points have real-space projectors, a dipole correction and on a metal a finer mesh of k-points than the relaxations. Smearing is Gaussian, of 0.15 eV on a metal and otherwise 0.03, and energies are extrapolated to none. At each density, rigid molecules with extended chains were packed from random starts, the learned potential PET-MAD-S with D3 relaxed and varied the best of those, and DFT relaxed the lowest few. The free molecule is the lowest of up to four conformers, with its chain extended. The face is a ferromagnet, with collinear spins.", "known_errors": "This kind of calculation missed our marks against measured monolayers, each of which was compared at its measured density, or else at the one with the lowest energy per molecule. For 33 layers the change of work function was off by 0.5 to 0.6 eV (69 to 87%, by the functional), mostly too negative, which is about as poor as guessing one value. Only 8 of those were measured from a clean face, and there rev-vdW-DF2 was off by 0.4 eV (56%). The tilts of 22 were off by 23° (109%), mostly too large. The thicknesses of 13 were off by 18%, and the densities of 18 by 19%, both mostly too small. The energies are unchecked. A second, harder search of 55 random layers found a packing over 0.1 eV lower for 3 of them, by up to 0.3 eV (16%). It moved their changes of work function, which depend strongly on the packing, by about 0.14 eV (12%) on average, and by up to 1.6 eV. Finer k-points moved 16 layers' energies by at most 0.02 eV (0.3% on average). The layer is a perfect crystal with at most three molecules in its cell, on a flat face. So small a cell can space the heads unevenly, which overstates a layer's crowding. A real layer has disordered chains, domains and pinholes, and may rebuild the face, as thiolates do on Cu, Ag and Au by binding adatoms. The search started from the stated form of the head, with acidic protons free to move, so another form may be lower. No barrier to forming the layer, or to its falling apart, was calculated. The energies leave out the entropy that a gas loses on binding, and any solvent, so they don't by themselves say which density forms. ", "face": {"name": "bare Co(0001)", "made": "The slab was cut from the bulk crystal, with 4 atomic layers. The lowest 2 are held at the bulk's places. It keeps the lattice constants of r²SCAN+rVV10, and was relaxed again in each layer's own cell."}, "molecule": {"formula": "C₆H₅F₉S", "smiles": "SCCC(F)(F)C(F)(F)C(F)(F)C(F)(F)F", "R": "1H,1H,2H,2H-perfluorohexyl"}, "equation": "R–SH → RS* + ½ H₂", "notation": "* marks what is on the face, and a negative energy is downhill from the clean face and the gas. A tilt is from the face's normal, and the thickness runs from the clean face's highest atom to each molecule's highest, both other than H, and is averaged over the cell's molecules. The change of work function is that of the vacuum level over the face, against that under the slab. The change of moment is the whole cell's spin less the clean slab's, and is uncertain by about 0.2 μB, a third of a thiolate's.", "layers": [{"molecules_per_nm²": 3.81, "area_per_molecule_Å²": 26.3, "molecules_in_the_cell": 2, "k_points": "4×8, and 3×6 in r²SCAN+rVV10", "energy_of_the_equation_per_molecule_eV": {"rev-vdW-DF2": -2.13, "r²SCAN+rVV10": -2.24, "optB88-vdW": -2.35, "BEEF-vdW": -1.77}, "energy_per_area_in_rev-vdW-DF2_eV_per_nm²": -8.1, "change_of_work_function_eV": {"rev-vdW-DF2": 0.34, "r²SCAN+rVV10": 0.3, "optB88-vdW": 0.39, "BEEF-vdW": 0.55}, "change_of_moment_per_molecule_μB": {"rev-vdW-DF2": -0.5, "r²SCAN+rVV10": 0.1, "optB88-vdW": -0.6, "BEEF-vdW": -0.4}, "work_function_of_the_clean_slab_eV": {"rev-vdW-DF2": 5.23, "r²SCAN+rVV10": 5.12, "optB88-vdW": 5.23, "BEEF-vdW": 5.14}, "tilt_of_each_tail_degrees": [21, 22], "thickness_Å": 10.0, "gauche_bonds_within_the_cell's_tails": 0, "each_molecule's_bonds_to_the_face_Å": ["S–Co 2.21, S–Co 2.22, S–Co 2.77", "S–Co 2.20, S–Co 2.21, S–Co 2.62"], "packings_relaxed_with_the_potential": 80, "DFT's_other_packings_above_it_eV_per_molecule": [0.11, 0.16]}, {"molecules_per_nm²": 3.17, "area_per_molecule_Å²": 31.5, "molecules_in_the_cell": 1, "k_points": "7×9, and 5×6 in r²SCAN+rVV10", "energy_of_the_equation_per_molecule_eV": {"rev-vdW-DF2": -2.09, "r²SCAN+rVV10": -2.16, "optB88-vdW": -2.28, "BEEF-vdW": -1.63}, "energy_per_area_in_rev-vdW-DF2_eV_per_nm²": -6.6, "change_of_work_function_eV": {"rev-vdW-DF2": -0.71, "r²SCAN+rVV10": -0.78, "optB88-vdW": -0.66, "BEEF-vdW": -0.52}, "change_of_moment_per_molecule_μB": {"rev-vdW-DF2": -0.7, "r²SCAN+rVV10": 0.2, "optB88-vdW": -0.8, "BEEF-vdW": -0.5}, "work_function_of_the_clean_slab_eV": {"rev-vdW-DF2": 5.23, "r²SCAN+rVV10": 5.14, "optB88-vdW": 5.23, "BEEF-vdW": 5.14}, "tilt_of_each_tail_degrees": [40], "thickness_Å": 8.4, "gauche_bonds_within_the_cell's_tails": 1, "each_molecule's_bonds_to_the_face_Å": ["S–Co 2.19, S–Co 2.21, S–Co 2.29"], "packings_relaxed_with_the_potential": 56, "DFT's_other_packings_above_it_eV_per_molecule": [0.04, 0.04]}, {"molecules_per_nm²": 2.72, "area_per_molecule_Å²": 36.8, "molecules_in_the_cell": 1, "k_points": "7×7, and 5×5 in r²SCAN+rVV10", "energy_of_the_equation_per_molecule_eV": {"rev-vdW-DF2": -2.07, "r²SCAN+rVV10": -2.11, "optB88-vdW": -2.22, "BEEF-vdW": -1.64}, "energy_per_area_in_rev-vdW-DF2_eV_per_nm²": -5.6, "change_of_work_function_eV": {"rev-vdW-DF2": -0.84, "r²SCAN+rVV10": -0.93, "optB88-vdW": -0.8, "BEEF-vdW": -0.67}, "change_of_moment_per_molecule_μB": {"rev-vdW-DF2": -0.7, "r²SCAN+rVV10": 0.2, "optB88-vdW": -0.7, "BEEF-vdW": -0.5}, "work_function_of_the_clean_slab_eV": {"rev-vdW-DF2": 5.23, "r²SCAN+rVV10": 5.1, "optB88-vdW": 5.23, "BEEF-vdW": 5.14}, "tilt_of_each_tail_degrees": [52], "thickness_Å": 8.5, "gauche_bonds_within_the_cell's_tails": 0, "each_molecule's_bonds_to_the_face_Å": ["S–Co 2.17, S–Co 2.18, S–Co 2.29"], "packings_relaxed_with_the_potential": 54, "DFT's_other_packings_above_it_eV_per_molecule": [0.03, 0.03]}], "between_the_densities": {"molecules_per_nm²_with_the_lowest_energy_per_molecule": {"rev-vdW-DF2": 3.81, "r²SCAN+rVV10": 3.81, "optB88-vdW": 3.81, "BEEF-vdW": 3.81}, "one_density_is_within_0.05_eV_of_the_lowest_in_every_method": true, "energy_of_each_added_molecule_eV": {"from 2.72 to 3.17 per nm²": {"rev-vdW-DF2": -2.2, "r²SCAN+rVV10": -2.5, "optB88-vdW": -2.7, "BEEF-vdW": -1.6}, "from 3.17 to 3.81 per nm²": {"rev-vdW-DF2": -2.3, "r²SCAN+rVV10": -2.6, "optB88-vdW": -2.7, "BEEF-vdW": -2.5}}, "note": "An added molecule's energy is a small difference between two layers, which magnifies their errors several times."}, "structure_of_one_layer": {"molecules_per_nm²": 3.17, "cell_Å": [[-1.232, 6.4, 0.0], [-4.927, 0.0, 0.0], [0.0, 0.0, 36.0]], "atoms_Å": ["Co -2.46 1.42 1.00 held", "Co -1.23 0.71 3.00 held", "Co -2.46 1.43 5.02", "Co -1.23 0.73 6.96", "Co -3.69 3.56 1.00 held", "Co -2.46 2.84 3.00 held", "Co -3.68 3.56 5.04", "Co -2.48 2.81 7.03", "Co -4.93 5.69 1.00 held", "Co -3.69 4.98 3.00 held", "Co -4.92 5.68 5.03", "Co -3.70 4.99 7.00", "Co -4.93 1.42 1.00 held", "Co -3.69 0.71 3.00 held", "Co -4.92 1.42 5.02", "Co -3.69 0.72 6.95", "Co -1.23 3.56 1.00 held", "Co -4.93 2.84 3.00 held", "Co -1.23 3.56 5.05", "Co -4.92 2.83 6.95", "Co -2.46 5.69 1.00 held", "Co -1.23 4.98 3.00 held", "Co -2.46 5.69 5.04", "Co -1.21 5.02 7.01", "S -2.53 4.21 8.70", "C -3.53 4.25 10.30", "C -4.46 3.05 10.46", "C -3.86 1.78 11.03", "F -2.61 1.52 10.48", "F -4.68 0.71 10.70", "C -3.69 1.77 12.58", "F -2.77 2.74 12.91", "F -4.89 2.12 13.15", "C -3.22 0.43 13.23", "F -1.99 0.10 12.73", "F -4.10 -0.58 12.92", "C -3.11 0.44 14.79", "F -2.59 -0.75 15.18", "F -2.29 1.43 15.22", "F -4.32 0.59 15.36", "H -2.80 4.35 11.11", "H -4.12 5.18 10.23", "H -4.89 2.77 9.48", "H -5.32 3.33 11.10"]}, "run_times": ["rev-vdW-DF2 relaxation of a molecule in VASP, with the learned potential PET-MAD-S choosing the steps (21 atoms): 427 s on 32 vCPUs (AMD EPYC).", "single points of a molecule in VASP, in rev-vdW-DF2, optB88-vdW, BEEF-vdW (21 atoms): 1,040 s on 32 vCPUs (AMD EPYC).", "single points of a molecule in VASP, in r²SCAN+rVV10 (21 atoms): 209 s on 32 vCPUs (AMD EPYC).", "rev-vdW-DF2 relaxation of a molecule in VASP, with the learned potential PET-MAD-S choosing the steps (2 atoms): 160 s on 8 vCPUs (AMD EPYC).", "single points of a molecule in VASP, in rev-vdW-DF2, optB88-vdW, BEEF-vdW (2 atoms): 206 s on 8 vCPUs (AMD EPYC).", "single points of a molecule in VASP, in r²SCAN+rVV10 (2 atoms): 183 s on 8 vCPUs (AMD EPYC).", "search over packings with the learned potential PET-MAD-S and D3 (80 atoms): 338 s on 32 vCPUs (AMD EPYC).", "rev-vdW-DF2 relaxation in VASP, with the learned potential PET-MAD-S choosing the steps, 3 runs (80 atoms): 11,292 to 27,095 s each on 32 vCPUs (AMD EPYC).", "rev-vdW-DF2 relaxation in VASP, with the learned potential PET-MAD-S choosing the steps, 13 runs (24 to 48 atoms): 2,052 to 20,813 s each on 16 vCPUs (AMD EPYC, Intel Xeon).", "single points in VASP, in rev-vdW-DF2, optB88-vdW, BEEF-vdW, with spin, 8 runs (24 to 80 atoms): 3,136 to 11,636 s each on 32 vCPUs (AMD EPYC, Intel Xeon).", "single points in VASP, in r²SCAN+rVV10, with spin, 6 runs (24 to 80 atoms): 3,907 to 16,831 s each on 32 vCPUs (AMD EPYC, Intel Xeon).", "search over packings with the learned potential PET-MAD-S and D3, 2 runs (44 to 48 atoms): 166 to 287 s each on 16 vCPUs (AMD EPYC)."]}